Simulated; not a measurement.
{"series": "Paramagnetic pairs with Si on a site of In in bixbyite In₂O₃, at the charge +1", "what_changes": "its partner (a small v is a vacancy)", "about": "These values are gathered from the members' own records, and the series may have further members that aren't given here. A pair of members is compared in the methods that have both. The methods disagree on it if two put it in opposite orders, each by more than any stated margin, and it's otherwise too close to tell if one is within that margin. Signs are counted likewise. A percentage is null where the mean size is within the margin. Agreement between methods doesn't show that they're right.", "quantities": [{"quantity": "the principal hyperfine coupling of ¹¹⁵In, for the shell and along the axis where it's largest in HSE06, in MHz", "methods_and_checks": ["These are calculated by DFT in VASP, in HSE06, a dielectric-dependent PBE0, r²SCAN and PBEsol, all at HSE06's static structure, with no spin–orbit coupling. Even in the hybrids, a small isotropic part can be off by tens of per cent or more for that reason, as each record's tests on radicals show. Each cell has one k-point. For the same spin density a coupling goes as 1/S. Against measured couplings, HSE06's median error in size was 7% for nuclei other than transition-metal guests' own, which passed our check, and 39% for those, which missed it: d³ and d⁵ ions were too small, and the d⁷ and d⁸ ions of Co, Ni and Cu too large."], "members": [{"member": "Mg_In, S = 1/2", "note": "on site 1 of In's 2 kinds (6 O at a mean 2.18 Å in the crystal) and site 2 of In's 2 kinds (6 O at a mean 2.19 Å in the crystal); perhaps not the lowest state", "HSE06": -131.0, "DD-PBE0": -129.0, "r²SCAN": -131.0, "PBEsol": -139.0}, {"member": "N_O, S = 1/2", "note": "on site 2 of In's 2 kinds (6 O at a mean 2.19 Å in the crystal); never the lowest charge", "HSE06": -267.0, "DD-PBE0": -262.0, "r²SCAN": -274.0, "PBEsol": -268.0}, {"member": "Zn_In, S = 1/2", "note": "on site 2 of In's 2 kinds (6 O at a mean 2.19 Å in the crystal) and site 2 of In's 2 kinds (6 O at a mean 2.19 Å in the crystal); perhaps not the lowest state", "HSE06": -151.0, "DD-PBE0": -146.0, "r²SCAN": -127.0, "PBEsol": -109.0}], "agreement": {"margin": 1.0, "all methods": {"on_each_member's_sign": {"agree": 3, "disagree": 0}, "on_each_pair's_order": {"agree": 2, "disagree": 1}}, "DD-PBE0 against HSE06": {"on_each_member's_sign": {"agree": 3, "disagree": 0}, "on_each_pair's_order": {"agree": 3, "disagree": 0}, "mean_difference": 4.0, "mean_absolute_difference_as_percent_of_the_mean_size": 2.2, "mean_absolute_difference_in_changes_between_members_as_percent_of_their_mean_size": 2.2}, "r²SCAN against HSE06": {"on_each_member's_sign": {"agree": 3, "disagree": 0}, "on_each_pair's_order": {"agree": 2, "disagree": 1}, "mean_difference": 5.67, "mean_absolute_difference_as_percent_of_the_mean_size": 5.6, "mean_absolute_difference_in_changes_between_members_as_percent_of_their_mean_size": 22.8}, "PBEsol against HSE06": {"on_each_member's_sign": {"agree": 3, "disagree": 0}, "on_each_pair's_order": {"agree": 2, "disagree": 1}, "mean_difference": 11.0, "mean_absolute_difference_as_percent_of_the_mean_size": 9.3, "mean_absolute_difference_in_changes_between_members_as_percent_of_their_mean_size": 36.8}}}, {"quantity": "the principal hyperfine coupling of ¹⁷O, for the shell and along the axis where it's largest in HSE06, in MHz", "methods_and_checks": ["These are calculated by DFT in VASP, in HSE06, a dielectric-dependent PBE0, r²SCAN and PBEsol, all at HSE06's static structure, with no spin–orbit coupling. Even in the hybrids, a small isotropic part can be off by tens of per cent or more for that reason, as each record's tests on radicals show. Each cell has one k-point. For the same spin density a coupling goes as 1/S. Against measured couplings, HSE06's median error in size was 7% for nuclei other than transition-metal guests' own, which passed our check, and 39% for those, which missed it: d³ and d⁵ ions were too small, and the d⁷ and d⁸ ions of Co, Ni and Cu too large."], "members": [{"member": "Mg_In, S = 1/2", "note": "on site 1 of In's 2 kinds (6 O at a mean 2.18 Å in the crystal) and site 2 of In's 2 kinds (6 O at a mean 2.19 Å in the crystal); perhaps not the lowest state", "HSE06": -306.0, "DD-PBE0": -303.0, "r²SCAN": -334.0, "PBEsol": -213.0}, {"member": "N_O, S = 1/2", "note": "on site 2 of In's 2 kinds (6 O at a mean 2.19 Å in the crystal); never the lowest charge", "HSE06": -22.5, "DD-PBE0": -22.4, "r²SCAN": -25.3, "PBEsol": -24.5}, {"member": "Zn_In, S = 1/2", "note": "on site 2 of In's 2 kinds (6 O at a mean 2.19 Å in the crystal) and site 2 of In's 2 kinds (6 O at a mean 2.19 Å in the crystal); perhaps not the lowest state", "HSE06": -250.0, "DD-PBE0": -247.0, "r²SCAN": -263.0, "PBEsol": -194.0}], "agreement": {"margin": 1.0, "all methods": {"on_each_member's_sign": {"agree": 3, "disagree": 0}, "on_each_pair's_order": {"agree": 3, "disagree": 0}}, "DD-PBE0 against HSE06": {"on_each_member's_sign": {"agree": 3, "disagree": 0}, "on_each_pair's_order": {"agree": 3, "disagree": 0}, "mean_difference": 2.03, "mean_absolute_difference_as_percent_of_the_mean_size": 1.1, "mean_absolute_difference_in_changes_between_members_as_percent_of_their_mean_size": 1.0}, "r²SCAN against HSE06": {"on_each_member's_sign": {"agree": 3, "disagree": 0}, "on_each_pair's_order": {"agree": 3, "disagree": 0}, "mean_difference": -14.6, "mean_absolute_difference_as_percent_of_the_mean_size": 7.6, "mean_absolute_difference_in_changes_between_members_as_percent_of_their_mean_size": 8.9}, "PBEsol against HSE06": {"on_each_member's_sign": {"agree": 3, "disagree": 0}, "on_each_pair's_order": {"agree": 3, "disagree": 0}, "mean_difference": 49.0, "mean_absolute_difference_as_percent_of_the_mean_size": 26.1, "mean_absolute_difference_in_changes_between_members_as_percent_of_their_mean_size": 33.5}}}]}